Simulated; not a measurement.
{"formula": "Gd6RuCl10", "space_group": "P-1", "property": "Bader charges", "method": {"name": "r²SCAN+rVV10, with Bader's analysis of the density", "program": "our DFT code", "known_error": "In our tests on over 100 crystals, our DFT code's and VASP's mean charges of an element differed by 0.01 e in the median, and by about 0.3 e at most, in perchlorates, where our DFT code's match a calculation with all the electrons."}, "notes": ["Sites are numbered by element in the order of the structure's list, and are given only where an element's atoms differ by 0.05 e or more.", "A Bader charge is not an oxidation state: in a salt it's usually smaller, and in an alloy it also counts how the atoms share the space.", "Our own script averages the atoms' charges, and gives any maximum of the density on a bond between two like atoms of a non-metal or metalloid to those atoms.", "The remaining notes are on the crystal's structure and ground state.", "Without a U, the gap in r²SCAN+rVV10 of a compound with moments on an open d shell can be several times too narrow.", "r²SCAN+rVV10 can choose the wrong magnetic order, or give one to a crystal that really has none."], "caution": "The crystal's structure or ground state is in some doubt; see the notes after the results.", "values": {"mean_charges_e": {"Gd": 1.7, "Ru": -2.47, "Cl": -0.78}, "charges_of_unlike_sites_e": {"Gd1": 1.71, "Gd2": 1.66, "Gd3": 1.75, "Cl1": -0.78, "Cl2": -0.77, "Cl3": -0.77, "Cl4": -0.74, "Cl5": -0.81}, "mean_basin_volumes_Å3": {"Gd": 18.3, "Ru": 32.2, "Cl": 32.5}}, "structure": {"cell": {"a": 7.119, "b": 8.821, "c": 8.771, "alpha": 110.85, "beta": 97.15, "gamma": 107.79}, "sites": [["Gd", "2i", 0.0168, 0.6829, 0.889], ["Gd", "2i", 0.1357, 0.0492, 0.7503], ["Gd", "2i", 0.3899, 0.1577, 0.2052], ["Ru", "1a", 0, 0, 0], ["Cl", "2i", 0.0993, 0.3727, 0.8362], ["Cl", "2i", 0.1852, 0.7276, 0.6297], ["Cl", "2i", 0.2585, 0.0763, 0.4587], ["Cl", "2i", 0.3819, 0.4794, 0.2892], ["Cl", "2i", 0.4447, 0.8238, 0.0756]], "relaxed_in": "r²SCAN+rVV10", "starting_structure": "a guess, made by putting other elements into another crystal's structure, and relaxing or resizing it with learned potentials"}, "ground_state": {"method": "r²SCAN+rVV10", "program": "our DFT code", "energy_above_hull_meV_per_atom": 0, "magnetic_order": "antiferromagnetic"}, "notes_on_the_results": {"notes": ["The remaining notes are on the crystal's structure and ground state.", "The ground state leaves out spin–orbit coupling, which is strong on Ru, and can change or remove the moments, and with them the order and any gap."]}, "run_times": {"this_property": ["Our DFT code, r²SCAN+rVV10 single point with Bader charges (34 atoms, 60 k-points, spin-polarised): 4.6 min on 16 vCPUs (Intel Xeon)."]}}